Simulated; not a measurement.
{"formula": "Bi(CO3)F", "space_group": "P-62m", "property": "effective masses", "method": {"name": "r²SCAN without spin–orbit coupling or phonons, as the bare bands' conductivity masses, averaged over each edge's carriers at 300 K", "program": "The DFT code and BoltzTraP2 26.3.1"}, "notes": ["A carrier's mass is the harmonic mean over directions.", "The distance to the next band is the least at one k-point, among the states within 0.1 eV of the edge.", "Spin–orbit coupling on its heavy atoms can change the masses markedly.", "The remaining notes are on the crystal's structure and ground state.", "With spin–orbit coupling a gap in r²SCAN is usually too narrow, so it needn't be nearer the real one than the gap without."], "caution": "Some of these results are doubtful; see the notes after them.", "values": {"electron_mass_mₑ": 0.98, "electron_masses_by_direction_mₑ": {"in the ab plane": 2.2, "along c": 0.47}, "electron_density_of_states_mass_mₑ": 1.5, "effective_density_of_conduction_states_at_300_K_per_cm3": 4.4e+19, "conduction_bottom_at": "Γ", "distance_to_the_next_conduction_band_eV": 0.8, "hole_mass_mₑ": 3.6, "hole_masses_by_direction_mₑ": {"in the ab plane": 40, "along c": 1.3}, "hole_density_of_states_mass_mₑ": 13, "effective_density_of_valence_states_at_300_K_per_cm3": 1.1e+21, "valence_top_at": "M", "distance_to_the_next_valence_band_eV": 0.0}, "structure": {"cell": {"a": 7.118, "c": 4.836}, "sites": [["Bi", "3f", 0.3235, 0, 0], ["C", "3g", 0.6077, 0, 0.5], ["O", "3g", 0.4258, 0, 0.5], ["O", "6i", 0.6931, 0, 0.2677], ["F", "1a", 0, 0, 0], ["F", "2c", "1/3", "2/3", 0]], "relaxed_in": "r²SCAN", "starting_structure": "a guess, made by putting other elements into another crystal's structure, and relaxing or resizing it with learned potentials"}, "ground_state": {"method": "r²SCAN", "program": "dft", "energy_above_hull_meV_per_atom": 13, "magnetic_order": "none"}, "notes_on_the_results": {"notes": ["The valence band comes within 0.02 eV of its top at Γ too.", "The remaining notes are on the crystal's structure and ground state.", "Without spin–orbit coupling, a wide gap in r²SCAN of an oxide of Bi is typically within about 10% of the measured edge of absorption."], "on_the_method": {"known_error": "We have no test on bands as narrow as its holes', whose masses depend strongly on the functional, and whose real carriers often hop as small polarons."}}, "run_times": {"this_property": ["r²SCAN single point with band energies (18 atoms, 80 k-points, bands at 35 k-points): 19 s on 4 vCPUs (AMD EPYC).", "r²SCAN single point with band energies, 4 runs (18 atoms, 80 k-points): from 12 s (bands at 114 k-points) to 23 s (bands at 320 k-points) on 16 vCPUs (AMD EPYC), summing to 71 s.", "BoltzTraP2, band interpolation and Boltzmann transport (18 atoms, 4 bands, 257 irreducible k-points): 4 s on 4 vCPUs (AMD EPYC).", "Together these used 20 vCPU-minutes."]}}